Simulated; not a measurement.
{"material": "Pnma SrV₂O₆(100) on R-3m GeSb₂Te₄(0001)", "family": "junctions of semiconductors and insulators", "design": {"substrate": "GeSb2Te4", "film": "SrV2O6", "fit": 1}, "method": "One abrupt interface between two stoichiometric slabs in vacuum, at 0 K, with the film strained to the substrate. Indices are on the axes of each space group's standard setting. Each crystal was relaxed beforehand in r²SCAN+rVV10 in VASP. The learned potential PET-MAD ranked its faces and endings, and with D3 chose the arrangement, and but for magnetic metals and some other magnets set the film's thinning and inner displacements and each slab's far face, which DFT holds as they are. r²SCAN+rVV10 in our DFT code (PAW, 480 eV, dipole correction) relaxed up to 6 Å on each side of the interface, and the same atoms of each slab alone, for up to three pairs of endings. The values are those of the pair with the highest work of separation less the cost of its two cuts, which is the potential's less what the bare slabs gain in DFT. Band edges are those of the unstrained bulk crystals in HSE06, plus any spin–orbit shift, lined up by the atoms' potentials in each slab's middle, and followed to the interface along any field there. The spin–orbit shifts of GeSb₂Te₄ are HSE06's own, on that build. They're how far the whole zone's edges move, against the mean potential, when the coupling is turned on. The spin–orbit shifts of SrV₂O₆ are from r²SCAN in VASP.", "check_against_measurements": {"summary": "The valence offsets were compared with published measurements on 103 pairs, whatever face was measured, and the conduction offsets on 40, many of them derived from measured gaps. They were 0.91 and 0.93 eV off (root mean square). Half of the valence offsets were within 0.38 eV, but 19 missed by over 1 eV, and the worst by 3.9 eV. Sorted afterwards, those with a face that is said to be made neutral by a partly filled plane, or with a warning of a field, did no better than predicting no change, and those with a gap of over 6 eV were about 1.2 eV off. The work and the dipole are unchecked. About a fifth of the library was added after this comparison: most of its magnets, ordered alloys and semimetals, every crystal of over 24 atoms, and those with Pr, Nd or a noble gas.", "properties": {"valence offset": {"bar": "missed, with a mean error in a change of 0.92 eV, against a bar of 0.35 and 1.76 for predicting no change", "least_change_taken_as_resolved": "0.95 eV"}, "conduction offset": {"bar": "missed, with a mean error in a change of 0.70 eV, against a bar of 0.35 and 1.42 for predicting no change", "least_change_taken_as_resolved": "0.95 eV"}}}, "known_limit": "Our DFT code often warns that a k-mesh, which is shifted off Γ, lacks the crystal's symmetry. For 107 bulk crystals with that warning, the HSE06 gaps were within 0.1 eV of VASP's. Its effect on the slabs is untested.", "warnings": ["GeSb₂Te₄ is a small ordered cell, which stands for a crystal whose mixed atoms are usually disordered. Its gap and band edges may differ from a random one's by a few tenths of an eV.", "Only those faces of SrV₂O₆ that have small cells were tried, so it may have one of lower energy.", "Nothing tests how far the two crystals would react in time, or whether this interface could be grown. Other faces, endings or oxygen contents can give very different values."], "caution": "Some of these results are doubtful; see the notes after them.", "substrate": {"formula": "GeSb2Te4", "space_group": "R-3m", "lattice_lengths_A": [4.26, 4.26, 41.25], "face": "(0001)", "cells_in_the_ending": 1, "outer_planes_before_relaxing": "Te, Sb at 1.7 Å", "on_the_relaxed_bare_face": "each element's outermost atom lies at a depth of 0.0 Å for Te, 1.7 Å for Sb and 5.4 Å for Ge", "hse06_gap_eV": 0.12, "r2scan_rvv10_gap_without_spin_orbit_coupling_eV": 0.31, "spin_orbit_coupling_included": true, "bare_ionisation_energy_eV": 4.59, "bare_electron_affinity_eV": 4.46}, "film": {"formula": "SrV2O6", "space_group": "Pnma", "lattice_lengths_A": [9.663, 3.646, 12.536], "face": "(100)", "cells_in_the_ending": 1, "outer_planes_before_relaxing": "O, VO at 1.8 Å, O at 2.0 Å, SrO at 2.8 Å (the cut goes through a plane of V₂O₃, and leaves it partly filled, with VO)", "on_the_relaxed_bare_face": "each element's outermost atom lies at a depth of 0.0 Å for O, 1.4 Å for V and 2.5 Å for Sr", "note": "The lattice lengths are the unstrained crystal's, and the bare levels the strained film's.", "hse06_gap_eV": 4.19, "r2scan_rvv10_gap_without_spin_orbit_coupling_eV": 2.97, "spin_orbit_coupling_included": true, "bare_ionisation_energy_eV": 10.22, "bare_electron_affinity_eV": 6.03}, "fit": "2 cells of SrV₂O₆(100) on 6 of GeSb₂Te₄(0001), with [010] along [10-10], in 94.3 Å² and 228 atoms; the film is strained by +1.9% and +1.2% in the plane and −1.2% along its normal", "values": {"valence_offset_eV": -3.91, "conduction_offset_eV": 0.16, "work_of_separation_J_per_m2": 0.2, "shortest_distance_across_A": 2.9, "interface_dipole_eV": 1.73, "alignment": "straddling (type I), with the lower conduction edge in GeSb₂Te₄ and the higher valence edge in GeSb₂Te₄"}, "standard_errors": {"valence_offset_eV": 0.2, "conduction_offset_eV": 0.2, "interface_dipole_eV": 0.2}, "definitions": {"valence_offset_eV": "The film's valence edge less the substrate's.", "conduction_offset_eV": "The film's conduction edge less the substrate's.", "work_of_separation_J_per_m2": "The energy to part the interface into two relaxed slabs, with the film still strained.", "shortest_distance_across_A": "The shortest distance between an atom of the substrate and one of the film.", "interface_dipole_eV": "How far joining raises the film's levels against the substrate's, from where a common vacuum level puts them.", "standard_errors": "Rough allowances for tied endings, a field in a slab, charge in r²SCAN's bands or a semimetal's gap on the k-mesh. They aren't statistical, and leave out the method's own error."}, "search": ["the learned potential PET-MAD, with D3's dispersion, relaxed 32 placings, and has a work of separation of 0.32 J/m² for this one", "GeSb₂Te₄ ends, before relaxing and in one cell of its face, in Te, Sb at 1.7 Å", "SrV₂O₆ ends, before relaxing and in one cell of its face, in O, VO at 1.8 Å, O at 2.0 Å, SrO at 2.8 Å (the cut goes through a plane of V₂O₃, and leaves it partly filled, with VO)"], "other_endings": [], "bonding": "shortest distance across 2.90 Å (O–Te, the film's atom first); contacts within 1.17 times their covalent radii and 0.7 Å of both atoms' shortest: none", "structure": {"cell_A": [[0.0, 7.378, 0.0], [-12.78, 0.0, 0.0], [0.0, 0.0, 61.44]], "symbols": "Te Sb Te Ge Te Sb Te Te Sb Te Ge Te Sb Te Te Sb Te Ge Te Sb Te Te Sb Te Ge Te Sb Te Te Sb Te Ge Te Sb Te Te Sb Te Ge Te Sb Te Te Sb Te Ge Te Sb Te Te Sb Te Ge Te Sb Te Te Sb Te Ge Te Sb Te Te Sb Te Ge Te Sb Te Te Sb Te Ge Te Sb Te Te Sb Te Ge Te Sb Te O V O O O Sr O O V V O O O Sr O O O V V O O O Sr O O O V V O O O Sr O O O V V O O O Sr O O O V V O O O Sr O O O V V O O O Sr O O O V V O O Sr O O O V O O V O O O Sr O O V V O O O Sr O O O V V O O O Sr O O O V V O O O Sr O O O V V O O O Sr O O O V V O O O Sr O O O V V O O O Sr O O O V V O O Sr O O O V O", "substrate_atoms": 84, "positions_from_the_learned_potential_A": [[-8.52, 2.46, 6.59], [-6.38, 1.23, 8.29], [-8.52, 0.0, 10.3], [-8.52, 2.46, 11.95], [-6.39, 1.23, 13.64], [-6.39, 3.69, 15.65], [-8.52, 2.46, 17.35], [-6.39, 1.23, 20.3], [-8.52, 0.0, 22.0], [-8.52, 2.46, 24.01], [-6.39, 1.23, 25.7], [-6.39, 3.68, 27.34], [-8.53, 2.48, 29.35], [-6.37, 1.23, 31.05], [-10.65, 6.15, 6.59], [-8.51, 4.92, 8.29], [-10.65, 3.69, 10.3], [-10.65, 6.15, 11.95], [-8.52, 4.92, 13.64], [-8.52, 7.38, 15.65], [-10.65, 6.15, 17.35], [-8.52, 4.92, 20.3], [-10.65, 3.69, 22.0], [-10.65, 6.15, 24.01], [-8.52, 4.92, 25.7], [-8.52, 7.35, 27.31], [-10.66, 6.19, 29.35], [-8.52, 4.92, 30.92], [-4.26, 2.46, 6.59], [-2.12, 1.23, 8.29], [-4.26, 0.0, 10.3], [-4.26, 2.46, 11.95], [-2.13, 1.23, 13.64], [-2.13, 3.69, 15.65], [-4.26, 2.46, 17.35], [-2.13, 1.23, 20.3], [-4.26, 0.0, 22.0], [-4.26, 2.46, 24.01], [-2.13, 1.23, 25.7], [-2.13, 3.72, 27.32], [-4.27, 2.43, 29.39], [-2.14, 1.23, 31.11], [-6.39, 6.15, 6.59], [-4.25, 4.92, 8.29], [-6.39, 3.69, 10.3], [-6.39, 6.15, 11.95], [-4.26, 4.92, 13.64], [-4.26, 7.38, 15.65], [-6.39, 6.15, 17.35], [-4.26, 4.92, 20.3], [-6.39, 3.69, 22.0], [-6.39, 6.15, 24.01], [-4.26, 4.92, 25.7], [-4.24, 0.02, 27.33], [-6.39, 6.19, 29.33], [-4.29, 4.92, 31.07], [-12.78, 2.46, 6.59], [-10.64, 1.23, 8.29], [-12.78, 0.0, 10.3], [-12.78, 2.46, 11.95], [-10.65, 1.23, 13.64], [-10.65, 3.69, 15.65], [-12.78, 2.46, 17.35], [-10.65, 1.23, 20.3], [-12.78, 0.0, 22.0], [-12.78, 2.46, 24.01], [-10.65, 1.23, 25.7], [-10.66, 3.68, 27.34], [-0.01, 2.45, 29.4], [-10.68, 1.24, 31.05], [-2.13, 6.15, 6.59], [-12.77, 4.92, 8.29], [-2.13, 3.69, 10.3], [-2.13, 6.15, 11.95], [-0.0, 4.92, 13.64], [-0.0, 7.38, 15.65], [-2.13, 6.15, 17.35], [-0.0, 4.92, 20.3], [-2.13, 3.69, 22.0], [-2.13, 6.15, 24.01], [-0.0, 4.92, 25.7], [-0.02, 0.01, 27.33], [-2.12, 6.13, 29.41], [-12.77, 4.93, 31.09], [-5.39, 1.26, 54.85], [-5.11, 1.26, 53.31], [-3.45, 1.26, 53.01], [-5.52, 3.11, 52.9], [-0.39, 1.27, 52.23], [-2.22, 3.1, 51.89], [-6.19, 1.26, 51.51], [-10.64, 1.27, 51.28], [-5.88, 3.1, 51.02], [-12.22, 1.27, 50.88], [-4.44, 3.1, 50.31], [-12.52, 3.12, 50.36], [-2.1, 1.25, 50.1], [-8.68, 1.27, 49.68], [-7.1, 3.11, 49.8], [-12.18, 1.27, 48.84], [-10.14, 3.12, 48.75], [-2.38, 1.25, 48.47], [-11.77, 3.11, 48.5], [-3.99, 1.25, 48.15], [-1.91, 3.09, 48.17], [-7.34, 1.22, 47.53], [-5.53, 3.1, 47.24], [-12.06, 3.13, 46.85], [-1.52, 1.24, 46.66], [-9.76, 1.36, 46.48], [-1.82, 3.06, 46.18], [-8.21, 1.22, 46.07], [-3.37, 3.2, 45.77], [-7.91, 3.09, 45.6], [-5.67, 1.28, 45.4], [-11.91, 1.25, 45.02], [-0.95, 3.07, 44.73], [-8.25, 1.24, 44.06], [-10.32, 3.15, 44.04], [-5.41, 1.29, 43.75], [-8.71, 3.06, 43.73], [-3.8, 1.21, 43.44], [-5.86, 3.12, 43.42], [-0.38, 1.29, 42.75], [-2.2, 3.1, 42.45], [-8.44, 3.07, 42.08], [-6.21, 1.27, 41.88], [-10.75, 1.16, 41.7], [-5.91, 3.13, 41.41], [-12.3, 1.29, 41.3], [-4.36, 3.0, 41.0], [-12.6, 3.11, 40.82], [-2.04, 1.23, 40.62], [-8.59, 1.25, 40.25], [-6.77, 3.13, 39.95], [-12.32, 1.26, 39.25], [-10.23, 3.1, 39.4], [-2.08, 1.24, 38.96], [-11.8, 3.11, 38.95], [-3.69, 1.24, 38.63], [-1.66, 3.09, 38.59], [-6.45, 1.24, 37.05], [-5.14, 3.08, 37.97], [-11.85, 3.09, 37.27], [-1.41, 1.24, 37.01], [-9.01, 1.23, 37.81], [-1.77, 3.08, 36.53], [-8.05, 1.24, 36.52], [-3.36, 3.08, 36.2], [-8.07, 3.08, 35.96], [-11.93, 1.25, 35.48], [-0.9, 3.07, 35.11], [-9.24, 1.24, 34.97], [-10.84, 3.15, 34.16], [-9.17, 3.06, 34.34], [-8.43, 2.84, 32.94], [-5.39, 4.95, 54.85], [-5.11, 4.95, 53.31], [-3.45, 4.95, 53.01], [-5.52, 6.79, 52.9], [-0.39, 4.96, 52.23], [-2.22, 6.79, 51.89], [-6.19, 4.95, 51.51], [-10.64, 4.96, 51.28], [-5.88, 6.78, 51.02], [-12.22, 4.96, 50.88], [-4.44, 6.79, 50.31], [-12.52, 6.8, 50.36], [-2.1, 4.94, 50.1], [-8.68, 4.96, 49.68], [-7.1, 6.8, 49.8], [-12.18, 4.96, 48.84], [-10.14, 6.81, 48.75], [-2.38, 4.93, 48.47], [-11.77, 6.8, 48.5], [-3.99, 4.94, 48.15], [-1.91, 6.78, 48.17], [-7.34, 4.91, 47.53], [-5.53, 6.79, 47.24], [-12.06, 6.82, 46.85], [-1.52, 4.93, 46.66], [-9.76, 5.05, 46.48], [-1.82, 6.75, 46.18], [-8.21, 4.91, 46.07], [-3.37, 6.89, 45.77], [-7.91, 6.77, 45.6], [-5.67, 4.97, 45.4], [-11.91, 4.94, 45.02], [-0.95, 6.76, 44.73], [-8.25, 4.93, 44.06], [-10.32, 6.84, 44.04], [-5.41, 4.98, 43.75], [-8.71, 6.75, 43.73], [-3.8, 4.9, 43.44], [-5.86, 6.81, 43.42], [-0.38, 4.98, 42.75], [-2.2, 6.79, 42.45], [-8.44, 6.76, 42.08], [-6.21, 4.96, 41.88], [-10.75, 4.85, 41.7], [-5.91, 6.82, 41.41], [-12.3, 4.98, 41.3], [-4.36, 6.69, 41.0], [-12.6, 6.8, 40.82], [-2.04, 4.92, 40.62], [-8.59, 4.94, 40.25], [-6.77, 6.82, 39.95], [-12.33, 4.95, 39.24], [-10.23, 6.77, 39.4], [-2.08, 4.93, 38.96], [-11.8, 6.79, 38.95], [-3.69, 4.93, 38.63], [-1.66, 6.78, 38.6], [-6.43, 4.93, 37.03], [-5.14, 6.78, 37.97], [-11.85, 6.79, 37.27], [-1.42, 4.93, 36.99], [-9.02, 4.95, 37.71], [-1.77, 6.78, 36.53], [-8.01, 4.94, 36.45], [-3.36, 6.78, 36.2], [-8.05, 6.79, 35.93], [-12.0, 4.94, 35.5], [-0.9, 6.8, 35.11], [-8.93, 4.94, 34.72], [-10.85, 6.72, 34.17], [-9.18, 6.8, 34.33], [-8.47, 7.02, 32.9]], "relaxed_positions_A": [[-8.52, 2.46, 6.59], [-6.38, 1.23, 8.29], [-8.52, 0.0, 10.3], [-8.52, 2.46, 11.95], [-6.39, 1.23, 13.64], [-6.39, 3.69, 15.65], [-8.52, 2.46, 17.35], [-6.39, 1.23, 20.3], [-8.52, 0.0, 22.0], [-8.52, 2.46, 24.01], [-6.39, 1.23, 25.7], [-6.38, 3.69, 27.36], [-8.52, 2.5, 29.36], [-6.37, 1.25, 31.06], [-10.65, 6.15, 6.59], [-8.51, 4.92, 8.29], [-10.65, 3.69, 10.3], [-10.65, 6.15, 11.95], [-8.52, 4.92, 13.64], [-8.52, 7.38, 15.65], [-10.65, 6.15, 17.35], [-8.52, 4.92, 20.3], [-10.65, 3.69, 22.0], [-10.65, 6.15, 24.01], [-8.52, 4.92, 25.7], [-8.52, 7.37, 27.34], [-10.65, 6.19, 29.35], [-8.51, 4.94, 30.96], [-4.26, 2.46, 6.59], [-2.12, 1.23, 8.29], [-4.26, 0.0, 10.3], [-4.26, 2.46, 11.95], [-2.13, 1.23, 13.64], [-2.13, 3.69, 15.65], [-4.26, 2.46, 17.35], [-2.13, 1.23, 20.3], [-4.26, 0.0, 22.0], [-4.26, 2.46, 24.01], [-2.13, 1.23, 25.7], [-2.13, 3.72, 27.35], [-4.26, 2.46, 29.41], [-2.12, 1.24, 31.12], [-6.39, 6.15, 6.59], [-4.25, 4.92, 8.29], [-6.39, 3.69, 10.3], [-6.39, 6.15, 11.95], [-4.26, 4.92, 13.64], [-4.26, 7.38, 15.65], [-6.39, 6.15, 17.35], [-4.26, 4.92, 20.3], [-6.39, 3.69, 22.0], [-6.39, 6.15, 24.01], [-4.26, 4.92, 25.7], [-4.23, 0.02, 27.36], [-6.37, 6.19, 29.35], [-4.28, 4.94, 31.09], [-12.78, 2.46, 6.59], [-10.64, 1.23, 8.29], [-12.78, 0.0, 10.3], [-12.78, 2.46, 11.95], [-10.65, 1.23, 13.64], [-10.65, 3.69, 15.65], [-12.78, 2.46, 17.35], [-10.65, 1.23, 20.3], [-12.78, 0.0, 22.0], [-12.78, 2.46, 24.01], [-10.65, 1.23, 25.7], [-10.65, 3.69, 27.36], [-0.0, 2.45, 29.41], [-10.67, 1.25, 31.05], [-2.13, 6.15, 6.59], [-12.77, 4.92, 8.29], [-2.13, 3.69, 10.3], [-2.13, 6.15, 11.95], [0.0, 4.92, 13.64], [0.0, 7.38, 15.65], [-2.13, 6.15, 17.35], [0.0, 4.92, 20.3], [-2.13, 3.69, 22.0], [-2.13, 6.15, 24.01], [0.0, 4.92, 25.7], [-0.02, 0.02, 27.36], [-2.13, 6.14, 29.42], [-12.75, 4.94, 31.11], [-5.39, 1.26, 54.88], [-5.11, 1.26, 53.33], [-3.45, 1.26, 53.03], [-5.52, 3.11, 52.92], [-0.4, 1.27, 52.25], [-2.23, 3.11, 51.91], [-6.19, 1.26, 51.53], [-10.64, 1.27, 51.31], [-5.88, 3.1, 51.04], [-12.22, 1.27, 50.9], [-4.44, 3.1, 50.33], [-12.53, 3.12, 50.38], [-2.1, 1.25, 50.12], [-8.69, 1.27, 49.7], [-7.1, 3.11, 49.83], [-12.19, 1.27, 48.86], [-10.14, 3.12, 48.77], [-2.38, 1.25, 48.49], [-11.77, 3.12, 48.52], [-4.0, 1.26, 48.17], [-1.91, 3.09, 48.19], [-7.35, 1.22, 47.55], [-5.53, 3.1, 47.26], [-12.06, 3.13, 46.87], [-1.52, 1.24, 46.68], [-9.76, 1.36, 46.5], [-1.82, 3.07, 46.2], [-8.21, 1.22, 46.09], [-3.38, 3.2, 45.8], [-7.91, 3.09, 45.62], [-5.67, 1.28, 45.42], [-11.92, 1.26, 45.04], [-0.96, 3.07, 44.75], [-8.25, 1.24, 44.08], [-10.32, 3.15, 44.06], [-5.41, 1.3, 43.77], [-8.71, 3.06, 43.75], [-3.8, 1.21, 43.46], [-5.87, 3.12, 43.45], [-0.38, 1.29, 42.78], [-2.2, 3.1, 42.48], [-8.44, 3.07, 42.1], [-6.21, 1.27, 41.9], [-10.75, 1.16, 41.72], [-5.91, 3.13, 41.43], [-12.3, 1.29, 41.32], [-4.36, 3.0, 41.03], [-12.6, 3.11, 40.84], [-2.04, 1.23, 40.64], [-8.59, 1.26, 40.27], [-6.77, 3.13, 39.97], [-12.32, 1.26, 39.27], [-10.23, 3.11, 39.41], [-2.1, 1.24, 38.98], [-11.8, 3.11, 38.96], [-3.71, 1.24, 38.66], [-1.67, 3.09, 38.62], [-6.42, 1.25, 37.07], [-5.15, 3.09, 37.97], [-11.86, 3.1, 37.29], [-1.43, 1.25, 37.03], [-8.97, 1.24, 37.86], [-1.79, 3.09, 36.55], [-8.03, 1.25, 36.55], [-3.37, 3.08, 36.21], [-8.03, 3.08, 35.99], [-11.95, 1.25, 35.43], [-0.93, 3.07, 35.13], [-9.25, 1.25, 35.05], [-10.85, 3.15, 34.22], [-9.18, 3.06, 34.39], [-8.47, 2.84, 32.98], [-5.39, 4.95, 54.88], [-5.11, 4.95, 53.33], [-3.45, 4.95, 53.03], [-5.52, 6.8, 52.92], [-0.4, 4.96, 52.25], [-2.23, 6.8, 51.91], [-6.19, 4.95, 51.53], [-10.64, 4.96, 51.31], [-5.88, 6.79, 51.04], [-12.22, 4.96, 50.9], [-4.44, 6.79, 50.33], [-12.53, 6.81, 50.38], [-2.1, 4.94, 50.12], [-8.69, 4.96, 49.7], [-7.1, 6.8, 49.83], [-12.19, 4.96, 48.86], [-10.14, 6.81, 48.77], [-2.38, 4.94, 48.49], [-11.77, 6.81, 48.52], [-4.0, 4.95, 48.17], [-1.91, 6.78, 48.19], [-7.35, 4.91, 47.55], [-5.53, 6.79, 47.26], [-12.06, 6.82, 46.87], [-1.52, 4.93, 46.68], [-9.76, 5.05, 46.5], [-1.82, 6.75, 46.2], [-8.21, 4.91, 46.09], [-3.38, 6.89, 45.8], [-7.91, 6.78, 45.62], [-5.67, 4.97, 45.42], [-11.92, 4.94, 45.04], [-0.96, 6.76, 44.75], [-8.25, 4.93, 44.08], [-10.32, 6.84, 44.06], [-5.41, 4.99, 43.77], [-8.71, 6.75, 43.75], [-3.8, 4.9, 43.46], [-5.87, 6.81, 43.45], [-0.38, 4.98, 42.78], [-2.2, 6.79, 42.48], [-8.44, 6.76, 42.1], [-6.21, 4.96, 41.9], [-10.75, 4.85, 41.72], [-5.91, 6.82, 41.43], [-12.3, 4.98, 41.32], [-4.36, 6.69, 41.03], [-12.6, 6.8, 40.84], [-2.04, 4.92, 40.64], [-8.59, 4.95, 40.27], [-6.77, 6.82, 39.97], [-12.33, 4.95, 39.27], [-10.24, 6.77, 39.41], [-2.1, 4.93, 38.98], [-11.8, 6.79, 38.96], [-3.71, 4.93, 38.66], [-1.66, 6.78, 38.62], [-6.4, 4.93, 37.04], [-5.16, 6.78, 37.97], [-11.86, 6.79, 37.29], [-1.44, 4.94, 37.01], [-8.97, 4.95, 37.76], [-1.79, 6.79, 36.55], [-7.99, 4.94, 36.48], [-3.37, 6.79, 36.21], [-8.02, 6.8, 35.98], [-12.03, 4.94, 35.45], [-0.93, 6.8, 35.13], [-8.94, 4.94, 34.79], [-10.85, 6.73, 34.22], [-9.18, 6.81, 34.38], [-8.49, 7.04, 32.95]], "largest_force_eV_per_A": 0.019}, "notes_on_the_results": {"warnings": ["Spin–orbit coupling may close or invert GeSb₂Te₄'s gap, so its edges may be out by a few tenths of an eV.", "SrV₂O₆'s bare levels, and so the dipole, are those of its partly filled plane, and may be far from a real surface's. So may the line-up, where the crystals hardly bond.", "In r²SCAN's narrower gaps the two crystals' bands overlap, so charge that passes between them may make the offsets too small.", "The joined cell has rearranged, moving an atom of O in SrV₂O₆ by 1.3 Å, and another search could end elsewhere.", "Alone, the slab of SrV₂O₆ has rearranged, moving an atom of O by 1.3 Å, much as in the joined cell. Its bare levels are that slab's, and the work is measured against it.", "The comparison with measurements had no search of the whole zone, and took every spin–orbit shift from r²SCAN, so it doesn't test how the edges of GeSb₂Te₄ are found here."]}, "run_times": ["structure search with the learned potential PET-MAD and D3 (228 atoms): 666 s on 16 vCPUs (AMD EPYC).", "r²SCAN+rVV10 potentials and edges of a bulk crystal in our DFT code, 2 runs (7 to 36 atoms): 18 to 26 s each on 16 vCPUs (Intel Xeon).", "HSE06 band edges of a bulk crystal in our DFT code (7 atoms): 31 s on 16 vCPUs (AMD EPYC).", "HSE06 band edges of a bulk crystal in our DFT code (36 atoms): 17 s on 60 vCPUs (AMD EPYC).", "r²SCAN+rVV10 relaxation of a slab in our DFT code, 3 runs (84 to 228 atoms): 73 to 1,254 s each on 16 vCPUs (AMD EPYC).", "r²SCAN+rVV10 single point of a slab in our DFT code, 3 runs (84 to 228 atoms): 62 to 588 s each on 16 vCPUs (AMD EPYC).", "HSE06 band edges of GeSb₂Te₄, at listed points and over the zone, in our DFT code (7 atoms): 35 s on 16 vCPUs (Intel Xeon).", "HSE06 band edges of GeSb₂Te₄ over the zone, without and with spin–orbit coupling, each started from r²SCAN, in our DFT code (7 atoms): 131 s on 16 vCPUs (Intel Xeon).", "HSE06 band edges of SrV₂O₆, at listed points and over the zone, in our DFT code (36 atoms): 31 s on 16 vCPUs (AMD EPYC)."]}